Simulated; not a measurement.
{"material": "I4₁md NbP(001) on Fm-3m Cs₂TeBr₆(100)", "family": "metals on semiconductors and insulators", "design": {"substrate": "Cs2TeBr6", "film": "NbP", "fit": 1}, "method": "One abrupt interface between two stoichiometric slabs in vacuum, at 0 K, with the film strained to the substrate. The bulk runs that line the slabs up are on that build too, but HSE06's edges are from an earlier one, and keep the places that they have there against the middle of r²SCAN+rVV10's gap. Indices are on the axes of each space group's standard setting. Each crystal was relaxed beforehand in r²SCAN+rVV10 in VASP. The learned potential PET-MAD ranked its faces and endings, and with D3 chose the arrangement, and but for magnetic metals and some other magnets set the film's thinning and inner displacements and each slab's far face, which DFT holds as they are. On earlier builds of our DFT code (PAW, 480 eV, dipole correction), r²SCAN+rVV10 first relaxed up to 6 Å on each side of the interface, and the same atoms of each slab alone, for up to three pairs of endings. The reported pair is the one that then had the highest work of separation less the cost of its two cuts, which is the potential's less what the bare slabs gain in DFT. The (001) of NbP is cut with its metal outermost. Wherever its bare slab's outer plane isn't yet wholly of P, the method starts that slab again with its outer bilayer slid and turned over, so that each Nb lies over an atom of P in the next bilayer, and each P over one of Nb. The film is then joined to the substrate again. PET-MAD, with D3, tries 48 placings of the two relaxed slabs as rigid bodies, and r²SCAN+rVV10 relaxes the best. That cell ends 1.22 J/m² below the first, so it's reported, and its positions from the learned potential are that placing's. In the reported joined cell, NbP's outer plane is wholly of P. The other bare slab is the search's own, and may not be its lowest. Band edges are those of the unstrained bulk crystals in HSE06, plus any spin–orbit shift, lined up by the atoms' potentials in each slab's middle, and followed to the interface along any field there. The spin–orbit shifts of Cs₂TeBr₆ are from r²SCAN in VASP.", "check_against_measurements": {"summary": "The barriers were compared with published measurements on 249 pairs, whatever face was measured and with a pair's two barriers related by its measured gap, and were 0.45 eV off for electrons and 0.53 for holes (root mean square), with the largest misses on wide gaps. Their differences between two substrates under one metal beat predicting none, though for electrons only narrowly without the gaps of over 5 eV, but those between two metals on one substrate didn't: they were 0.44 eV off against 0.38, though 70% of those measured at 0.2 eV or more had the right sign. The works were compared with those of 62 pairs, mostly from liquid drops on ceramics or glass and then raised by 28% (the median by which the solid metals' calculated surface energies exceed their liquids' measured surface tensions), and were 0.76 J/m² too high on average, most of all on nitrides, SiC and diamond, and their differences were worse than predicting none (1.04 against 0.54 J/m²). The dipole is unchecked. Where two metals' barriers were calculated to differ by 0.65 eV or more, the measured difference was typically a third of that, so a ranking of metals is the calculation's, and may not hold in real contacts. The 25 electron barriers that were calculated at 0.6 eV or less, with 1.5 eV or more for holes, were 0.5 eV too low on average. About a fifth of the library was added after this comparison: most of its magnets, ordered alloys and semimetals, every crystal of over 24 atoms, and those with Pr, Nd or a noble gas. Eleven electron barriers with those metals, seven of them Cr's, were then 0.77 eV off, or 0.43 without Cr on BN, which was 2.2 eV too low. Three more were stopped unfinished.", "properties": {"electron barrier": {"bar": "missed, with an error in a change of substrate of 0.63 eV, against a bar of 0.40 and 1.31 for predicting no change", "least_change_taken_as_resolved": "0.65 eV"}, "hole barrier": {"bar": "missed, with an error in a change of substrate of 0.80 eV, against a bar of 0.40 and 1.71 for predicting no change", "least_change_taken_as_resolved": "0.8 eV"}}, "failed": {"a barrier's change between two metals on one substrate": "an error of 0.44 eV, against a bar of 0.40 and 0.38 for predicting no change", "work of separation": "an error in a change of 1.04 J/m², against a bar of 0.45 and 0.54 for predicting no change"}}, "known_limit": "Against measurements of liquid metals on crystals with a gap, this method's works of separation did worse than predicting no change. They are those of ideal, clean faces, and can be many times the measured ones, above all on diamond, SiC and nitrides. Our DFT code often warns that a k-mesh, which is shifted off Γ, lacks the crystal's symmetry. For 107 bulk crystals with that warning, the HSE06 gaps were within 0.1 eV of VASP's. Its effect on the slabs is untested.", "warnings": ["Nothing tests how far the two crystals would react in time, or whether this interface could be grown. Other faces, endings or oxygen contents can give very different values."], "caution": "Some of these results are doubtful; see the notes after them.", "substrate": {"formula": "Cs2TeBr6", "space_group": "Fm-3m", "lattice_lengths_A": [10.878, 10.878, 10.878], "face": "(100)", "cells_in_the_ending": 1, "outer_planes_before_relaxing": "CsBr, TeBr₄ at 2.7 Å (the cut goes through a plane of Cs₂Br₂, and leaves it partly filled, with CsBr)", "on_the_relaxed_bare_face": "each element's outermost atom lies at a depth of 0.0 Å for Br, 0.4 Å for Cs and 2.7 Å for Te", "hse06_gap_eV": 2.44, "r2scan_rvv10_gap_without_spin_orbit_coupling_eV": 2.11, "spin_orbit_coupling_included": true, "bare_ionisation_energy_eV": 5.43, "bare_electron_affinity_eV": 2.99}, "film": {"formula": "NbP", "space_group": "I4_1md", "lattice_lengths_A": [3.334, 3.334, 11.399], "face": "(001)", "cells_in_the_ending": 1, "outer_planes_before_relaxing": "Nb, P at 0.9 Å, Nb at 2.8 Å", "on_the_relaxed_bare_face": "each element's outermost atom lies at a depth of 0.0 Å for P and 0.8 Å for Nb", "note": "The lattice lengths are the unstrained crystal's, and the bare levels the strained film's.", "bare_work_function_eV": 4.6}, "fit": "5 cells of NbP(001) on 1 of Cs₂TeBr₆(100), with [2-10] along [011], in 59.2 Å² and 86 atoms; the film is strained by +3.2% and +3.2% in the plane and −2.7% along its normal", "values": {"electron_barrier_eV": 0.77, "hole_barrier_eV": 1.66, "work_of_separation_J_per_m2": 0.22, "shortest_distance_across_A": 3.41, "interface_dipole_eV": 0.83}, "standard_errors": {}, "definitions": {"electron_barrier_eV": "The substrate's conduction edge less the Fermi level.", "hole_barrier_eV": "The Fermi level less the substrate's valence edge.", "work_of_separation_J_per_m2": "The energy to part the interface into two relaxed slabs, with the film still strained.", "shortest_distance_across_A": "The shortest distance between an atom of the substrate and one of the film.", "interface_dipole_eV": "How far joining raises the film's levels against the substrate's, from where a common vacuum level puts them."}, "search": ["the learned potential PET-MAD, with D3's dispersion, relaxed 32 placings, and has a work of separation of 0.51 J/m² for the first joined cell, against its own bare slabs", "Cs₂TeBr₆ ends, before relaxing and in one cell of its face, in CsBr, TeBr₄ at 2.7 Å (the cut goes through a plane of Cs₂Br₂, and leaves it partly filled, with CsBr)", "NbP ends, before relaxing and in one cell of its face, in Nb, P at 0.9 Å, Nb at 2.8 Å"], "other_endings": [], "bonding": "shortest distance across 3.41 Å (Nb–Br, the film's atom first); contacts within 1.17 times their covalent radii and 0.7 Å of both atoms' shortest: P–Cs 3.4 per nm² at 3.67–3.69 Å", "structure": {"cell_A": [[7.692, 0.0, 0.0], [0.0, 7.692, 0.0], [0.0, 0.0, 50.4]], "symbols": "Cs Br Te Br Br Br Br Br Cs Cs Br Te Br Br Br Br Br Cs Cs Br Te Br Br Br Br Br Cs Cs Br Te Br Br Br Br Br Cs P Nb P Nb P Nb P Nb P Nb P Nb P Nb P Nb P Nb P Nb P Nb P Nb P Nb P Nb P Nb P Nb P Nb P Nb P Nb P Nb P Nb P Nb P Nb P Nb P Nb", "substrate_atoms": 36, "positions_from_the_learned_potential_A": [[3.85, 0.0, 7.38], [3.85, 3.85, 6.94], [3.85, 3.85, 9.69], [1.93, 5.76, 9.76], [5.76, 1.92, 9.75], [1.93, 1.93, 9.75], [5.77, 5.76, 9.75], [3.86, 3.85, 12.4], [0.01, 3.84, 12.45], [3.85, 7.69, 12.5], [0.0, 7.69, 12.48], [0.0, 0.0, 15.2], [5.77, 1.92, 15.2], [1.92, 5.77, 15.2], [5.77, 5.77, 15.2], [1.92, 1.92, 15.2], [0.0, 0.0, 17.92], [3.85, 0.0, 17.92], [0.0, 3.85, 17.92], [3.85, 3.85, 17.93], [3.85, 3.85, 20.64], [1.93, 5.77, 20.64], [5.77, 1.93, 20.64], [1.93, 1.93, 20.64], [5.77, 5.77, 20.64], [3.85, 3.84, 23.35], [0.0, 3.84, 23.35], [3.85, 7.69, 23.4], [7.69, 0.0, 23.45], [7.69, 0.0, 26.15], [5.77, 1.92, 26.09], [1.91, 5.77, 26.09], [5.77, 5.77, 26.1], [1.91, 1.92, 26.09], [7.69, 0.0, 28.9], [7.69, 3.85, 28.46], [3.1, 2.35, 43.46], [0.8, 1.58, 42.64], [3.87, 3.88, 40.72], [1.57, 3.11, 39.8], [5.42, 3.11, 37.94], [3.11, 2.34, 37.04], [4.65, 1.57, 35.17], [2.34, 0.8, 34.36], [5.41, 6.96, 31.69], [0.02, 0.04, 32.48], [0.03, 3.89, 43.46], [5.41, 3.12, 42.64], [0.8, 5.42, 40.72], [6.18, 4.65, 39.8], [2.34, 4.65, 37.94], [0.03, 3.88, 37.04], [1.57, 3.11, 35.17], [6.96, 2.34, 34.36], [0.79, 5.42, 31.69], [3.1, 6.19, 32.48], [1.57, 6.96, 43.46], [6.95, 6.2, 42.64], [2.34, 0.81, 40.72], [0.03, 0.04, 39.8], [3.88, 0.03, 37.94], [1.57, 6.96, 37.04], [3.11, 6.19, 35.17], [0.8, 5.42, 34.36], [6.95, 2.34, 31.69], [6.18, 4.65, 32.48], [6.18, 0.81, 43.46], [3.88, 0.04, 42.64], [6.95, 2.35, 40.72], [4.64, 1.58, 39.8], [0.8, 1.57, 37.94], [6.19, 0.8, 37.04], [0.03, 0.03, 35.17], [5.42, 6.96, 34.36], [3.87, 3.88, 31.69], [1.56, 3.11, 32.48], [4.64, 5.43, 43.46], [2.34, 4.66, 42.64], [5.41, 6.96, 40.72], [3.11, 6.19, 39.8], [6.95, 6.19, 37.94], [4.65, 5.42, 37.04], [6.19, 4.65, 35.17], [3.88, 3.88, 34.36], [2.33, 0.81, 31.69], [4.64, 1.57, 32.48]], "relaxed_positions_A": [[3.85, 0.0, 7.38], [3.85, 3.85, 6.94], [3.85, 3.85, 9.69], [1.93, 5.76, 9.76], [5.76, 1.92, 9.75], [1.93, 1.93, 9.75], [5.77, 5.76, 9.75], [3.86, 3.85, 12.4], [0.01, 3.84, 12.45], [3.85, 7.69, 12.5], [0.0, 7.69, 12.48], [0.0, 0.0, 15.2], [5.77, 1.92, 15.2], [1.92, 5.77, 15.2], [5.77, 5.77, 15.2], [1.92, 1.92, 15.2], [0.0, 0.0, 17.92], [3.85, 0.0, 17.92], [0.0, 3.85, 17.92], [3.85, 3.85, 17.93], [3.85, 3.85, 20.64], [1.93, 5.77, 20.64], [5.77, 1.93, 20.64], [1.93, 1.93, 20.64], [5.77, 5.77, 20.64], [3.85, 3.85, 23.36], [0.0, 3.85, 23.35], [3.85, 7.69, 23.39], [7.69, 0.0, 23.47], [7.69, 0.01, 26.15], [5.77, 1.91, 26.07], [1.93, 5.79, 26.07], [5.76, 5.8, 26.07], [1.93, 1.91, 26.07], [7.7, 0.01, 28.96], [7.69, 3.85, 28.39], [3.1, 2.34, 43.41], [0.8, 1.57, 42.59], [3.87, 3.88, 40.67], [1.57, 3.11, 39.75], [5.41, 3.11, 37.89], [3.11, 2.34, 36.99], [4.64, 1.56, 35.12], [2.33, 0.79, 34.3], [5.39, 6.95, 31.64], [0.02, 0.03, 32.37], [0.02, 3.88, 43.41], [5.41, 3.11, 42.59], [0.8, 5.42, 40.67], [6.18, 4.65, 39.75], [2.34, 4.64, 37.89], [0.03, 3.87, 36.99], [1.57, 3.11, 35.12], [6.95, 2.33, 34.3], [0.79, 5.39, 31.65], [3.09, 6.19, 32.43], [1.56, 6.96, 43.41], [6.95, 6.19, 42.59], [2.33, 0.8, 40.67], [0.03, 0.03, 39.75], [3.88, 0.03, 37.89], [1.57, 6.95, 36.99], [3.11, 6.18, 35.12], [0.81, 5.41, 34.3], [6.94, 2.36, 31.65], [6.16, 4.66, 32.44], [6.18, 0.8, 43.41], [3.87, 0.04, 42.59], [6.95, 2.34, 40.67], [4.64, 1.57, 39.75], [0.8, 1.57, 37.89], [6.18, 0.8, 36.99], [0.03, 0.03, 35.11], [5.42, 6.95, 34.3], [3.87, 3.88, 31.62], [1.57, 3.09, 32.44], [4.64, 5.42, 43.41], [2.33, 4.65, 42.59], [5.41, 6.96, 40.67], [3.1, 6.18, 39.75], [6.95, 6.18, 37.89], [4.65, 5.41, 36.99], [6.18, 4.64, 35.12], [3.88, 3.87, 34.31], [2.34, 0.8, 31.64], [4.64, 1.56, 32.43]], "largest_force_eV_per_A": 0.079}, "notes_on_the_results": {"warnings": ["Cs₂TeBr₆'s bare levels, and so the dipole, are those of its partly filled plane, and may be far from a real surface's. So may the line-up, where the crystals hardly bond.", "The joined cell has rearranged, moving an atom of Nb in NbP by 2.0 Å, and another search could end elsewhere.", "Alone, the slab of NbP has rearranged, moving an atom of Nb by 2.0 Å, much as in the joined cell. Its bare levels are that slab's, and the work is measured against it.", "The new slab is one more start, and not a search of the face's reconstructions, and the second joined cell is one more placing. A lower joined cell would have a higher work, and could have another line-up and dipole. The comparison with measurements had each search's own bare slabs and joined cell, so it doesn't test a work that is found this way."]}, "run_times": ["structure search with the learned potential PET-MAD and D3 (86 atoms): 149 s on 16 vCPUs (AMD EPYC).", "r²SCAN+rVV10 potentials and edges of a bulk crystal in our DFT code (9 atoms): 5 s on 16 vCPUs (AMD EPYC).", "HSE06 band edges of a bulk crystal in our DFT code (9 atoms): 14 s on 16 vCPUs (AMD EPYC).", "r²SCAN+rVV10 relaxation of a slab in our DFT code, 3 runs (36 to 86 atoms): 35 to 241 s each on 16 vCPUs (AMD EPYC, Intel Xeon).", "r²SCAN+rVV10 single point of a slab in our DFT code, 3 runs (36 to 86 atoms): 34 to 211 s each on 16 vCPUs (AMD EPYC, Intel Xeon).", "r²SCAN+rVV10 single point of a slab in our DFT code, 5 runs (36 to 86 atoms): 28 to 210 s each on 8 vCPUs (AMD EPYC, Intel Xeon).", "potentials and band edges of a bulk crystal in our DFT code, in r²SCAN+rVV10 (9 atoms): 6 s on 16 vCPUs (AMD EPYC).", "r²SCAN+rVV10 relaxation of a slab in our DFT code, 2 runs (50 to 86 atoms): 33 to 93 s each on 8 vCPUs (AMD EPYC).", "search of a film's placings with the learned potential PET-MAD and D3 (86 atoms): 36 s on 16 vCPUs (Intel Xeon).", "HSE06 band edges of Cs₂TeBr₆, at listed points and over the zone, in our DFT code (9 atoms): 22 s on 16 vCPUs (Intel Xeon)."]}